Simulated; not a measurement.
{"property": "local vibrational modes of a defect", "host": "monoclinic HfO₂", "formula": "HfO2", "defect": "Sn on a site of Hf paired with an interstitial N", "symbol": "Sn_Hf–N_i", "charge": "+1", "space_group_of_the_host": "P2_1/c", "series": ["Local modes of an interstitial N paired with another defect, in monoclinic HfO₂", "Local modes of Sn_Hf–N_i in monoclinic HfO₂, by charge", "Local modes of Sn_Hf–N_i(+1) across hosts"], "method": "Every value is calculated by DFT, and not measured, in the plane-wave PAW program VASP 6.6.1, and is in the meta-GGA r²SCAN unless it's under another method's name. The cell has 96 sites, on the lattice of r²SCAN in our DFT code, with one mean-value k-point, a cutoff of 500 eV and the PAW files Hf_sv_GW, N_GW_new, O_GW_new and Sn_d. Its charge has a uniform background, and its forces no correction for that. Each run began with a rough one in PBEsol, from neutral atoms, whose mismatch in charge can set off a BRMIX warning there. The form and spin that it starts from were the lowest at this charge in HSE06, in a search of many sites, shapes and spins in our DFT code, on an earlier build, in which this charge is stable for some Fermi levels. That leaves out states whose carrier spreads into the host's bands. Such a search misses a lower form in about 4% of cases. r²SCAN relaxed that start, and moved the light atom (N#1) by ±0.02 Å along three axes. The other force constants began as the perfect supercell's in r²SCAN, with guessed springs for new bonds. Those that a local mode needs were then calculated, by further moves along it, until at least 95% of it lay along calculated moves. That analysis is by our own code. To compare methods, the screened hybrid HSE06 and the GGAs PBEsol and RPBE were each set to relax the defect in that cell, and to move it there along the highest of those modes, up to three (only the highest of a degenerate set), allowing for a small change in their shape. All keep that one lattice. Each method's own would change its values. There is no dispersion term, spin–orbit coupling, temperature or zero-point expansion of the lattice.", "lab_check": "For modes of heavier atoms, r²SCAN passed a check against 45 measured lines in semiconductors, with none in an oxide. It found no mode for one. Its harmonic values of the rest were 2.0% off on average and 9% at worst, and its changes between defects in one host were 8% off, with the right sign in 269 of the 270 that were over 3%. HSE06 was about 2% off, and PBEsol and RPBE 3 to 4% too low. Over both H and heavier atoms, 45 isotope shifts were 4.6% off. Most of the measured lines were read in abstracts, reviews and tables, and no mode in a gap of the host's bands was among them.", "known_error": "In 95 defects in oxides, nitrides and other crystals with wide gaps, a cell of about twice this size changed local modes by 0.5% on average and 2.6% at most, but for one that relaxed otherwise. A 2×2×2 k-mesh changed those of about 120 defects by 0.2% on average and 3% at most. Harder PAW files at 950 eV changed 115 defects' modes by 0.5% on average and 7% at most. Moving every atom changed three defects' by at most 0.2%. A mode near a band's edge can count as local in one cell and not in another, and one can be missed if it's weakly localised, above all in a gap, or if it lies mostly on a displaced neighbour. Under 1,000 cm⁻¹ HSE06's values, which come from its forces, are now and then rough. ", "definitions": "A local mode here lies outside the perfect crystal's phonon bands (over 1% above their top, or in a gap and 2.5% clear of them), and has at least 30% of its kinetic energy on the light atoms and their neighbours. The defect's other atoms may have modes of their own, which are given apart, and only where they were calculated and lie over 2% above the bands. The point group is that of the atoms within about 3 Å of the defect, to 0.05 Å. Modes that it makes degenerate are given as one, at their mean, since the cell's shape and its k-points can split them, and can lower the point group too. Wavenumbers are harmonic unless they're called anharmonic, and are for each element's commonest isotope. Whether a mode shows in infrared absorption or Raman scattering isn't calculated. A light atom's force constants and own wavenumbers are with every other atom held, along its three principal axes, and aren't lines of a spectrum. Its quartiles are those of the wavenumbers among which its kinetic energy along that axis is shared once all atoms move. Inside the host's bands these are rough, since they rest mostly on the perfect crystal's force constants, and are no sharp lines. A small v is a vacancy.", "structure_in_r²SCAN": {"shape": "One N lies between the sites, with 2 O at 1.45 to 1.52 Å and 2 Hf at 2.15 to 2.44 Å. One Sn lies on a 7-fold site of Hf, with 7 O at 2.02 to 2.38 Å. Those two atoms are 2.98 Å apart.", "point_group": "C1", "atoms_Å": {"N#1": "0.000 0.000 0.000", "O#2": "0.232 1.352 -0.476", "O#3": "-0.173 -0.862 -1.246", "Hf#4": "1.811 -0.042 -1.154", "Hf#5": "-1.577 -0.362 1.827", "Sn#6": "1.209 2.270 1.496"}, "largest_force_left_eV/Å": 0.006}, "electrons_in_r²SCAN": {"net_spin_μB": 0, "least_gap_within_one_spin_at_the_k_point_eV": 3.65, "energies_of_other_net_spins_above_it_unrelaxed_eV": {"2 μB": 3.75}}, "top_of_the_host's_phonon_bands_in_r²SCAN": "820 cm⁻¹, from the force constants of a perfect cell of 144 sites. Those lack the long-range field of the longest longitudinal optical waves, which may lie higher, or in a gap. Without that field a gap among the optical bands can also close, and a mode in it then isn't listed.", "local_modes": [{"r²SCAN_wavenumber_cm⁻¹": 886, "degeneracy": 1, "lies": "8% above the host's phonon bands", "shares_of_its_kinetic_energy": {"N#1": 0.52, "O#2": 0.34, "O#3": 0.1}, "moves_for_a_longest_of_1": {"N#1": "-0.14 -0.54 0.83", "O#2": "-0.17 0.65 -0.36", "O#3": "-0.09 -0.01 -0.41"}, "changes_of_bonds_with_those_moves": {"N#1–O#2": 1.49, "N#1–O#3": 0.71, "N#1–Hf#4": 0.57, "N#1–Hf#5": -0.8}, "isotopes_in_r²SCAN": [{"change": "¹⁵N in place of ¹⁴N at N#1", "wavenumber_cm⁻¹": 871, "shift_cm⁻¹": -15.0}, {"change": "¹⁸O in place of ¹⁶O at O#2", "wavenumber_cm⁻¹": 870, "shift_cm⁻¹": -15.9}], "by_method_cm⁻¹": {"r²SCAN": 886, "HSE06": 960, "PBEsol": 880, "RPBE": 852}, "methods'_range_as_%_of_their_mean": 12.0}], "light_atoms_in_r²SCAN": [{"atom": "N#1", "neighbours_Å": {"O#2": 1.452, "O#3": 1.524, "Hf#4": 2.148, "Hf#5": 2.441}, "principal_axes": [{"axis": "-0.36 -0.35 0.87", "force_constant_eV/Å²": 26.8, "own_wavenumber_cm⁻¹": 721, "quartiles_cm⁻¹": [450, 750, 890]}, {"axis": "-0.61 0.79 0.06", "force_constant_eV/Å²": 17.6, "own_wavenumber_cm⁻¹": 585, "quartiles_cm⁻¹": [480, 600, 670]}, {"axis": "0.71 0.51 0.50", "force_constant_eV/Å²": 13.4, "own_wavenumber_cm⁻¹": 509, "quartiles_cm⁻¹": [400, 490, 620]}]}], "bonds_by_method_Å": {"N#1–O#2": {"r²SCAN": 1.452, "HSE06": 1.428, "PBEsol": 1.441, "RPBE": 1.467}}, "host_crystal": {"primitive_cell_Å": ["5.1136 0.0000 -0.0068", "0.0000 5.1816 0.0000", "-0.8647 0.0000 5.2237"], "supercell_matrices": {"96 sites": [[0, 0, -2], [2, 0, 1], [-1, -2, 0]]}}, "run_times": ["r²SCAN relaxation, force constants and local modes, in VASP, in the small cell (97 atoms): 2,019 s on 16 vCPUs (AMD EPYC).", "HSE06 relaxation and displacements, in VASP, in the small cell (97 atoms): 5,051 s on 32 vCPUs (AMD EPYC).", "PBEsol relaxation and displacements, in VASP, in the small cell (97 atoms): 928 s on 16 vCPUs (AMD EPYC).", "RPBE relaxation and displacements, in VASP, in the small cell (97 atoms): 1,704 s on 16 vCPUs (AMD EPYC).", "r²SCAN single point at another spin, in VASP, in the small cell (97 atoms): 386 s on 32 vCPUs (Intel Xeon)."]}